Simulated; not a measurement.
{"subject": "Diffusion of Cl along the Σ19 (331)[1-10] symmetric tilt boundary of Cu (fcc)", "series": ["Solutes and the host's own atoms diffusing along the Σ19 (331)[1-10] symmetric tilt boundary of Cu (fcc), in which the moving element changes", "Diffusion of Cl along grain boundaries of Cu (fcc), in which the boundary changes", "Diffusion of Cl along the Σ19 (331)[1-10] symmetric tilt boundary of metals, in which the host changes"], "method": "Plane-wave PAW r²SCAN, at a cutoff of 450 eV, with no spin–orbit coupling, zero-point energy, tunnelling or entropy. The periodic cell has 224 sites and one defect, 10.1 Å from its images. Its size is fixed, as are the atoms at its second boundary, 11.7 Å away. The perfect crystal's cell has 108 sites, and meshes that are about as dense. A learned potential proposed the defect's forms and the hops between them, some of several atoms at once, within about 4.5 Å of the boundary. An optimiser of ours then relaxed on r²SCAN's forces the forms that might be lowest, and the forms and saddles of the lowest routes, aiming at 0.03 eV/Å, on 4 k-points and with a Gaussian smearing of 0.25 eV. Those runs had no spin. It passed by those of the host's hops that the potential, corrected by the case's DFT results, put about 0.3 eV or more under their route's top. Hops in which atoms pass from site to site in a ring round the cell were left out. Each relaxed hop was traced from end to end, in steps that move no atom by more than about 1 Å, so a short one may have no points but its ends and its top. No frequencies were calculated. Each energy is a single point on 24 k-points, with a search for lower electronic states, extrapolated from a smearing of 0.15 eV. There the program solves a few k-points and interpolates to the rest, and the search's trials take a coarser mesh. The other methods are such single points on r²SCAN's deciding structures, on 24 k-points, scaled to their own volume of Cu: PBEsol (390 eV, lengths × 0.9964) and RPBE (390 eV, lengths × 1.0269). Lengths, charges and moments are r²SCAN's. A route is a chain of hops that carries Cl on without end, at least partly along the named direction, and its migration barrier is its highest point over that defect's lowest form. A guest and its vacancy or extra atom travel together, within about half the cell's width, so routes on which they part are left out. Each activation energy counts from the lowest state in its own cell, so where the boundary binds the mover it can have a higher one than the crystal and still carry more. An activation energy adds the cost of forming that defect from the lowest state of Cl in the same cell, with the host's atoms taken from or given to the perfect crystal.", "known_errors": "In random cases without a gap, a second search, twice as hard and on another potential, changed the easiest direction's value by 0.03 eV on average (2% of the mean value), and by over 0.1 eV in 4 of 32, and the other direction's by 0.02 eV on average (1% of the mean value), and by over 0.1 eV in 3 of 32. In tests, mostly of metals' grain boundaries, a new search in a cell of about twice the area changed the easiest direction's value by 0.15 eV on average (8% of the mean value), and by over 0.1 eV in 7 of 12, and the other direction's by 0.13 eV on average (6% of the mean value), and by over 0.1 eV in 3 of 11. One ordered boundary or interface at 0 K isn't a real one, which is more disordered and has many routes.", "lab_check": "This sort missed its lab check, of activation energies in metals. Differences between guests in one metal were off by 0.41 eV, or 148% of their measured size. Differences between metals' self-diffusion were off by 0.50 eV, or 54% of their measured size. Most guests' measurements are of the triple product, which includes segregation, and were compared with the route's top over the guest in the perfect crystal. The median of three of our higher-energy boundaries stood for a polycrystal. Each was taken in its easiest direction, though a real polycrystal needs the harder ones too.", "clean_boundary": {"method": "r²SCAN", "crystal": "fcc", "sigma": 19, "disorientation_deg": 26.53, "energy_J_m2": 0.893, "excess_volume_A": 0.22, "work_of_separation_J_m2": 2.73, "roomiest_hole_radius_A": 2.01, "roomiest_hole_radius_in_the_bulk_A": 1.79, "repeat_in_coincidence_cells": 2, "found_by": "A search of 4,883 trials on interatomic potentials, ranked by the learned PET-MAD, varied the grains' slide, the boundary's number of atoms and its repeat, at the crystal's composition. r²SCAN relaxed the lowest candidates, and this is the lowest of those that ended soundly, or the simplest that ties with it. Another form lies within 3% of its energy."}, "in_the_perfect_crystal": [{"defect": "Cl on a site", "searched": {"PET-MAD": {"starts": 5, "forms": 1}, "r²SCAN": {"forms": 1}}, "forms": [{"form": "A", "Cl": {"neighbours_A": {"Cu": [2.6, 2.6, 2.6, 2.61, 2.61, 2.61, 2.61, 2.62, 2.62, 2.62, 2.62, 2.62]}, "next_atom_beyond_those_A": 3.58, "Voronoi_volume_A3": 12.6, "from_the_nearest_Cu_site_A": 0.01, "Bader_charge_e": -0.61}, "over_the_lowest_form_eV": {"r²SCAN": 0.0}}], "lowest_form_over_the_lowest_state_of_Cl_here_eV": {"r²SCAN": 0.0, "PBEsol": 0.0, "RPBE": 0.0}}, {"defect": "Cl in place of Cu, with one Cu vacancy", "searched": {"PET-MAD": {"starts": 20, "forms": 5, "paths": 17}, "r²SCAN": {"forms": 2, "paths": 1, "further_tops_looked_at": 3}}, "forms": [{"form": "A", "Cl": {"neighbours_A": {"Cu": [2.33, 2.33, 2.33, 2.33]}, "next_atom_beyond_those_A": 2.82, "Voronoi_volume_A3": 15.1, "from_the_nearest_Cu_site_A": 1.17, "Bader_charge_e": -0.59}, "emptiest_Cu_site_before_it_was_emptied": {"neighbours_A": {"Cu": [2.53, 2.53, 2.53, 2.53, 2.53, 2.53, 2.53, 2.53, 2.53, 2.53, 2.53, 2.53]}, "next_atom_beyond_those_A": 3.58, "Voronoi_volume_A3": 11.4}, "nearest_atom_to_that_site_now_A": 1.36, "Cl_to_that_A": 1.36, "over_the_lowest_form_eV": {"r²SCAN": 0.0}}, {"form": "B", "Cl": {"neighbours_A": {"Cu": [2.58, 2.58, 2.59, 2.59, 2.6, 2.6, 2.61, 2.62, 2.63, 2.63, 2.67, 2.68]}, "next_atom_beyond_those_A": 3.56, "Voronoi_volume_A3": 12.6, "from_the_nearest_Cu_site_A": 0.04, "Bader_charge_e": -0.61}, "emptiest_Cu_site_before_it_was_emptied": {"neighbours_A": {"Cu": [2.53, 2.53, 2.53, 2.53, 2.53, 2.53, 2.53, 2.53, 2.53, 2.53, 2.53, 2.53]}, "next_atom_beyond_those_A": 3.58, "Voronoi_volume_A3": 11.4}, "nearest_atom_to_that_site_now_A": 2.43, "Cl_to_that_A": 4.42, "over_the_lowest_form_eV": {"r²SCAN": 0.86}}], "lowest_form_over_the_lowest_state_of_Cl_here_eV": {"r²SCAN": 0.28, "PBEsol": 0.47, "RPBE": 0.24}, "main_hops": [{"hop": 1, "between_forms": ["A", "B"], "atoms_that_move_A": [["Cu", 2.44], ["Cl", 1.21]], "Cl_at_the_top": {"neighbours_A": {"Cu": [2.37, 2.4, 2.42, 2.52, 2.59, 2.71, 2.75, 2.82, 2.86, 2.86, 2.94]}, "next_atom_beyond_those_A": 3.04, "Voronoi_volume_A3": 13.3, "Bader_charge_e": -0.6}, "top_over_its_two_ends_eV": {"r²SCAN": [1.16, 0.3]}, "top_over_the_lowest_form_eV": {"r²SCAN": 1.16}}], "lowest_route_in_any_direction": {"hops_in_a_repeat": 7, "repeat_A": 2.53, "highest_hop": 1, "migration_barrier_eV": {"r²SCAN": 1.16, "PBEsol": 1.12, "RPBE": 1.01}}}, {"defect": "Cl as an interstitial, or on a site beside an interstitial Cu atom", "not_calculated": "The learned potential put this defect's forms, and any routes that it found, over 1 eV above another's."}], "at_the_boundary": [{"defect": "Cl on a site", "searched": {"PET-MAD": {"starts": 27, "forms": 11}, "r²SCAN": {"forms": 1}}, "forms": [{"form": "A", "Cl": {"height_A": 0.05, "neighbours_A": {"Cu": [2.26, 2.41, 2.42, 2.63, 2.65, 2.86, 2.91, 2.91]}, "next_atom_beyond_those_A": 2.96, "Voronoi_volume_A3": 14.4, "from_the_nearest_Cu_site_A": 0.45, "Bader_charge_e": -0.59}, "over_the_lowest_form_eV": {"r²SCAN": 0.0}}], "lowest_form_over_the_lowest_state_of_Cl_here_eV": {"r²SCAN": 0.0, "PBEsol": 0.0, "RPBE": 0.0}}, {"defect": "Cl in place of Cu, with one Cu vacancy", "searched": {"PET-MAD": {"starts": 263, "forms": 198, "paths": 294}, "r²SCAN": {"forms": 11, "paths": 9, "further_tops_looked_at": 11}}, "forms": [{"form": "A", "Cl": {"height_A": 0.17, "neighbours_A": {"Cu": [2.32, 2.37, 2.37, 2.54, 2.6]}, "next_atom_beyond_those_A": 3.03, "Voronoi_volume_A3": 16.2, "from_the_nearest_Cu_site_A": 1.33, "Bader_charge_e": -0.59}, "emptiest_Cu_site_before_it_was_emptied": {"height_A": 0.04, "neighbours_A": {"Cu": [2.39, 2.48, 2.51, 2.51, 2.51, 2.51, 2.53, 2.53, 2.73, 2.73, 2.73]}, "next_atom_beyond_those_A": 3.34, "Voronoi_volume_A3": 12.4}, "nearest_atom_to_that_site_now_A": 1.34, "Cl_to_that_A": 1.34, "over_the_lowest_form_eV": {"r²SCAN": 0.0}}, {"form": "B", "Cl": {"height_A": 0.78, "neighbours_A": {"Cu": [2.44, 2.48, 2.51, 2.75, 2.78, 2.9]}, "next_atom_beyond_those_A": 3.08, "Voronoi_volume_A3": 17.1, "from_the_nearest_Cu_site_A": 1.23, "Bader_charge_e": -0.58}, "emptiest_Cu_site_before_it_was_emptied": {"height_A": 1.73, "neighbours_A": {"Cu": [2.39, 2.47, 2.47, 2.5, 2.53, 2.53, 2.53, 2.53, 2.56, 2.56]}, "next_atom_beyond_those_A": 3.12, "Voronoi_volume_A3": 12.4}, "nearest_atom_to_that_site_now_A": 1.29, "Cl_to_that_A": 1.29, "over_the_lowest_form_eV": {"r²SCAN": 0.04}}, {"form": "C", "Cl": {"height_A": 1.36, "neighbours_A": {"Cu": [2.34, 2.35, 2.36, 2.37, 2.66]}, "next_atom_beyond_those_A": 3.12, "Voronoi_volume_A3": 15.9, "from_the_nearest_Cu_site_A": 1.34, "Bader_charge_e": -0.6}, "emptiest_Cu_site_before_it_was_emptied": {"height_A": 1.73, "neighbours_A": {"Cu": [2.39, 2.47, 2.47, 2.5, 2.53, 2.53, 2.53, 2.53, 2.56, 2.56]}, "next_atom_beyond_those_A": 3.12, "Voronoi_volume_A3": 12.4}, "nearest_atom_to_that_site_now_A": 1.36, "Cl_to_that_A": 1.36, "over_the_lowest_form_eV": {"r²SCAN": 0.11}}, {"form": "D", "Cl": {"height_A": 0.01, "neighbours_A": {"Cu": [2.33, 2.34, 2.35, 2.42, 2.72, 2.9, 2.92, 2.93]}, "next_atom_beyond_those_A": 3.31, "Voronoi_volume_A3": 15.3, "from_the_nearest_Cu_site_A": 1.17, "Bader_charge_e": -0.59}, "emptiest_Cu_site_before_it_was_emptied": {"height_A": 1.1, "neighbours_A": {"Cu": [2.42, 2.42, 2.44, 2.44, 2.47, 2.47, 2.48, 2.51, 2.51, 2.53, 2.53]}, "next_atom_beyond_those_A": 3.27, "Voronoi_volume_A3": 11.2}, "nearest_atom_to_that_site_now_A": 1.55, "Cl_to_that_A": 1.55, "over_the_lowest_form_eV": {"r²SCAN": 0.17}}, {"form": "E", "Cl": {"height_A": 1.43, "neighbours_A": {"Cu": [2.28, 2.3, 2.32, 2.42]}, "next_atom_beyond_those_A": 2.69, "Voronoi_volume_A3": 14.8, "from_the_nearest_Cu_site_A": 1.03, "Bader_charge_e": -0.61}, "emptiest_Cu_site_before_it_was_emptied": {"height_A": 1.73, "neighbours_A": {"Cu": [2.39, 2.47, 2.47, 2.5, 2.53, 2.53, 2.53, 2.53, 2.56, 2.56]}, "next_atom_beyond_those_A": 3.12, "Voronoi_volume_A3": 12.4}, "nearest_atom_to_that_site_now_A": 1.45, "Cl_to_that_A": 1.66, "host_atoms_well_off_their_sites": 1, "over_the_lowest_form_eV": {"r²SCAN": 0.36}}, {"form": "F", "Cl": {"height_A": 0.84, "neighbours_A": {"Cu": [2.34, 2.35, 2.51, 2.54, 2.61, 2.65, 2.66, 2.75, 2.77]}, "next_atom_beyond_those_A": 3.3, "Voronoi_volume_A3": 14.1, "from_the_nearest_Cu_site_A": 0.37, "Bader_charge_e": -0.61}, "emptiest_Cu_site_before_it_was_emptied": {"height_A": 0.04, "neighbours_A": {"Cu": [2.39, 2.48, 2.51, 2.51, 2.51, 2.51, 2.53, 2.53, 2.73, 2.73, 2.73]}, "next_atom_beyond_those_A": 3.34, "Voronoi_volume_A3": 12.4}, "nearest_atom_to_that_site_now_A": 1.66, "Cl_to_that_A": 2.12, "host_atoms_well_off_their_sites": 1, "over_the_lowest_form_eV": {"r²SCAN": 0.57}}], "lowest_form_over_the_lowest_state_of_Cl_here_eV": {"r²SCAN": 0.16, "PBEsol": 0.29, "RPBE": 0.11}, "main_hops": [{"hop": 1, "between_forms": ["A", "E"], "atoms_that_move_A": [["Cu", 2.44], ["Cl", 1.59], ["Cu", 1.44]], "Cl_at_the_top": {"height_A": 1.2, "neighbours_A": {"Cu": [2.2, 2.2, 2.2]}, "next_atom_beyond_those_A": 2.7, "Voronoi_volume_A3": 15.6, "Bader_charge_e": -0.61}, "top_over_its_two_ends_eV": {"r²SCAN": [0.77, 0.41]}, "top_over_the_lowest_form_eV": {"r²SCAN": 0.77}}, {"hop": 2, "between_forms": ["E", "B"], "atoms_that_move_A": [["Cu", 2.67], ["Cu", 1.49], ["Cl", 0.95]], "Cl_at_the_top": {"height_A": 1.27, "neighbours_A": {"Cu": [2.28, 2.44, 2.51, 2.74, 2.75, 2.84, 2.89]}, "next_atom_beyond_those_A": 2.98, "Voronoi_volume_A3": 15.6, "Bader_charge_e": -0.59}, "top_over_its_two_ends_eV": {"r²SCAN": [0.45, 0.78]}, "top_over_the_lowest_form_eV": {"r²SCAN": 0.81}}, {"hop": 3, "between_forms": ["one that isn't listed", "D"], "atoms_that_move_A": [["Cu", 2.53], ["Cl", 1.15]], "Cl_at_the_top": {"height_A": 0.96, "neighbours_A": {"Cu": [2.24, 2.31, 2.32, 2.41, 2.47, 2.64]}, "next_atom_beyond_those_A": 2.91, "Voronoi_volume_A3": 13.2, "Bader_charge_e": -0.63}, "top_over_the_lowest_form_eV": {"r²SCAN": 0.9}}, {"hop": 4, "between_forms": ["one that isn't listed", "one that isn't listed"], "atoms_that_move_A": [["Cu", 2.74], ["Cl", 1.25]], "Cl_at_the_top": {"height_A": 1.16, "neighbours_A": {"Cu": [2.22, 2.28, 2.4, 2.44, 2.49]}, "next_atom_beyond_those_A": 2.78, "Voronoi_volume_A3": 13.7, "Bader_charge_e": -0.62}, "top_over_the_lowest_form_eV": {"r²SCAN": 0.9}}, {"hop": 5, "between_forms": ["F", "D"], "atoms_that_move_A": [["Cu", 2.48], ["Cl", 1.29], ["Cu", 0.83]], "Cl_at_the_top": {"height_A": 0.26, "neighbours_A": {"Cu": [2.3, 2.31, 2.37, 2.38, 2.47, 2.65, 2.74]}, "next_atom_beyond_those_A": 2.9, "Voronoi_volume_A3": 13.8, "Bader_charge_e": -0.62}, "top_over_its_two_ends_eV": {"r²SCAN": [0.37, 0.78]}, "top_over_the_lowest_form_eV": {"r²SCAN": 0.94}}, {"hop": 6, "between_forms": ["one that isn't listed", "C"], "atoms_that_move_A": [["Cu", 2.62], ["Cl", 1.16]], "Cl_at_the_top": {"height_A": 1.59, "neighbours_A": {"Cu": [2.24, 2.29, 2.52, 2.62, 2.69, 2.7, 2.71, 2.81]}, "next_atom_beyond_those_A": 2.87, "Voronoi_volume_A3": 13.8, "Bader_charge_e": -0.61}, "top_over_the_lowest_form_eV": {"r²SCAN": 0.94}}], "lowest_route_along_[1-10]": {"hops_in_a_repeat": 5, "repeat_A": {"[1-10]": 2.53, "[11-6]": 0.0}, "highest_hop": 2, "migration_barrier_eV": {"r²SCAN": 0.81, "PBEsol": 0.84, "RPBE": 0.7}}, "lowest_route_along_[11-6]": {"hops_in_a_repeat": 20, "repeat_A": {"[1-10]": 2.53, "[11-6]": 11.02}, "highest_hop": 6, "migration_barrier_eV": {"r²SCAN": 0.94, "PBEsol": 0.86, "RPBE": 0.84}}}, {"defect": "Cl as an interstitial, or on a site beside an interstitial Cu atom", "searched": {"PET-MAD": {"starts": 169, "forms": 45, "paths": 306}, "r²SCAN": {"forms": 8, "paths": 8, "further_tops_looked_at": 12}}, "forms": [{"form": "A", "Cl": {"height_A": 0.04, "neighbours_A": {"Cu": [2.27, 2.4, 2.43, 2.47, 2.68, 2.78, 2.88]}, "next_atom_beyond_those_A": 2.97, "Voronoi_volume_A3": 14.2, "from_the_nearest_Cu_site_A": 0.48, "Bader_charge_e": -0.59}, "Cu_atom_farthest_off_a_site": {"height_A": 0.09, "neighbours_A": {"Cu": [2.24, 2.25, 2.29, 2.31, 2.33, 2.39, 2.44, 2.45, 2.78, 2.82]}, "next_atom_beyond_those_A": 3.38, "Voronoi_volume_A3": 10.6, "from_the_nearest_Cu_site_A": 1.91}, "Cl_to_that_A": 4.26, "host_atoms_well_off_their_sites": 1, "over_the_lowest_form_eV": {"r²SCAN": 0.0}}, {"form": "B", "Cl": {"height_A": 0.15, "neighbours_A": {"Cu": [2.24, 2.29, 2.29, 2.3, 2.3, 2.37, 2.57, 2.59]}, "next_atom_beyond_those_A": 3.2, "Voronoi_volume_A3": 11.3, "from_the_nearest_Cu_site_A": 1.94, "Bader_charge_e": -0.66}, "over_the_lowest_form_eV": {"r²SCAN": 0.16}}, {"form": "C", "Cl": {"height_A": 0.17, "neighbours_A": {"Cu": [2.24, 2.28, 2.29, 2.29, 2.48]}, "next_atom_beyond_those_A": 2.8, "Voronoi_volume_A3": 13.2, "from_the_nearest_Cu_site_A": 1.07, "Bader_charge_e": -0.61}, "Cu_atom_farthest_off_a_site": {"height_A": 0.77, "neighbours_A": {"Cu": [2.27, 2.36, 2.36, 2.5, 2.5, 2.67, 2.67, 2.82, 2.88, 2.88, 2.91], "Cl": [2.28]}, "next_atom_beyond_those_A": 3.64, "Voronoi_volume_A3": 11.8, "from_the_nearest_Cu_site_A": 1.28}, "Cl_to_that_A": 2.28, "host_atoms_well_off_their_sites": 2, "over_the_lowest_form_eV": {"r²SCAN": 0.17}}, {"form": "D", "Cl": {"height_A": 0.33, "neighbours_A": {"Cu": [2.32, 2.33, 2.35, 2.36, 2.43, 2.59, 2.84, 2.85]}, "next_atom_beyond_those_A": 3.05, "Voronoi_volume_A3": 13.6, "from_the_nearest_Cu_site_A": 1.0, "Bader_charge_e": -0.62}, "Cu_atom_farthest_off_a_site": {"height_A": 0.08, "neighbours_A": {"Cu": [2.23, 2.29, 2.3, 2.31, 2.33, 2.35, 2.36, 2.39]}, "next_atom_beyond_those_A": 3.03, "Voronoi_volume_A3": 10.8, "from_the_nearest_Cu_site_A": 1.9}, "Cl_to_that_A": 3.77, "host_atoms_well_off_their_sites": 1, "over_the_lowest_form_eV": {"r²SCAN": 0.29}}, {"form": "E", "Cl": {"height_A": 0.68, "neighbours_A": {"Cu": [2.35, 2.36, 2.37, 2.37]}, "next_atom_beyond_those_A": 2.66, "Voronoi_volume_A3": 13.4, "from_the_nearest_Cu_site_A": 0.44, "Bader_charge_e": -0.62}, "Cu_atom_farthest_off_a_site": {"height_A": 0.08, "neighbours_A": {"Cu": [2.24, 2.28, 2.3, 2.31, 2.34, 2.34, 2.38, 2.43]}, "next_atom_beyond_those_A": 2.87, "Voronoi_volume_A3": 10.8, "from_the_nearest_Cu_site_A": 1.91}, "Cl_to_that_A": 3.81, "host_atoms_well_off_their_sites": 1, "over_the_lowest_form_eV": {"r²SCAN": 0.31}}, {"form": "F", "Cl": {"height_A": 1.01, "neighbours_A": {"Cu": [2.35, 2.4, 2.45, 2.45, 2.47, 2.56, 2.62, 2.75, 2.76, 2.91, 2.97]}, "next_atom_beyond_those_A": 3.3, "Voronoi_volume_A3": 12.7, "from_the_nearest_Cu_site_A": 0.36, "Bader_charge_e": -0.61}, "Cu_atom_farthest_off_a_site": {"height_A": 0.05, "neighbours_A": {"Cu": [2.24, 2.3, 2.3, 2.34, 2.34, 2.37, 2.37], "Cl": [2.47]}, "next_atom_beyond_those_A": 3.07, "Voronoi_volume_A3": 10.9, "from_the_nearest_Cu_site_A": 1.89}, "Cl_to_that_A": 2.47, "host_atoms_well_off_their_sites": 1, "over_the_lowest_form_eV": {"r²SCAN": 0.7}}], "lowest_form_over_the_lowest_state_of_Cl_here_eV": {"r²SCAN": 0.68, "PBEsol": 0.69, "RPBE": 0.6}, "main_hops": [{"hop": 1, "between_forms": ["C", "A"], "atoms_that_move_A": [["Cu", 1.09], ["Cu", 0.99]], "Cu_at_the_top": {"height_A": 0.16, "neighbours_A": {"Cu": [2.26, 2.27, 2.28, 2.31, 2.32, 2.39, 2.48, 2.54]}, "next_atom_beyond_those_A": 2.91, "Voronoi_volume_A3": 11.2, "Bader_charge_e": -0.06}, "top_over_its_two_ends_eV": {"r²SCAN": [0.06, 0.24]}, "top_over_the_lowest_form_eV": {"r²SCAN": 0.24}}, {"hop": 2, "between_forms": ["B", "A"], "atoms_that_move_A": [["Cu", 2.07], ["Cu", 1.86], ["Cl", 1.76]], "Cl_at_the_top": {"height_A": 0.09, "neighbours_A": {"Cu": [2.23, 2.26, 2.3, 2.32, 2.42, 2.5, 2.54]}, "next_atom_beyond_those_A": 2.81, "Voronoi_volume_A3": 12.0, "Bader_charge_e": -0.64}, "top_over_its_two_ends_eV": {"r²SCAN": [0.08, 0.24]}, "top_over_the_lowest_form_eV": {"r²SCAN": 0.24}}, {"hop": 3, "between_forms": ["F", "one that isn't listed"], "atoms_that_move_A": [["Cl", 2.22], ["Cu", 2.08], ["Cu", 1.8]], "Cl_at_the_top": {"height_A": 0.96, "neighbours_A": {"Cu": [2.27, 2.28, 2.32, 2.4, 2.46, 2.54, 2.71, 2.82]}, "next_atom_beyond_those_A": 2.91, "Voronoi_volume_A3": 12.2, "Bader_charge_e": -0.63}, "top_over_the_lowest_form_eV": {"r²SCAN": 0.79}}, {"hop": 4, "between_forms": ["D", "C"], "atoms_that_move_A": [["Cu", 2.56], ["Cu", 2.16], ["Cl", 1.37], ["Cu", 1.15], ["Cu", 1.02]], "Cl_at_the_top": {"height_A": 0.2, "neighbours_A": {"Cu": [2.24, 2.28, 2.33, 2.36, 2.41, 2.57, 2.63, 2.64]}, "next_atom_beyond_those_A": 3.1, "Voronoi_volume_A3": 12.4, "Bader_charge_e": -0.62}, "top_over_its_two_ends_eV": {"r²SCAN": [0.54, 0.65]}, "top_over_the_lowest_form_eV": {"r²SCAN": 0.83}}, {"hop": 5, "between_forms": ["F", "E"], "atoms_that_move_A": [["Cu", 2.3]], "Cu_at_the_top": {"height_A": 0.01, "neighbours_A": {"Cu": [2.21, 2.28, 2.31, 2.33, 2.43, 2.48, 2.55, 2.73, 2.78]}, "next_atom_beyond_those_A": 3.15, "Voronoi_volume_A3": 11.9, "Bader_charge_e": -0.05}, "top_over_its_two_ends_eV": {"r²SCAN": [0.17, 0.56]}, "top_over_the_lowest_form_eV": {"r²SCAN": 0.87}}], "lowest_route_along_[1-10]": {"hops_in_a_repeat": 4, "repeat_A": {"[1-10]": 2.53, "[11-6]": 0.0}, "highest_hop": 2, "migration_barrier_eV": {"r²SCAN": 0.24, "PBEsol": 0.22, "RPBE": 0.25}}, "lowest_route_along_[11-6]": {"hops_in_a_repeat": 10, "repeat_A": {"[1-10]": 5.06, "[11-6]": 11.02}, "highest_hop": 5, "migration_barrier_eV": {"r²SCAN": 0.87, "PBEsol": 0.83, "RPBE": 0.76}}}], "result": {"in the perfect crystal": {"carried_in_r²SCAN_by": "Cl in place of Cu, with one Cu vacancy", "activation_energy_eV": {"r²SCAN": 1.44, "PBEsol": 1.6, "RPBE": 1.24}}, "along [1-10]": {"carried_in_r²SCAN_by": "Cl as an interstitial, or on a site beside an interstitial Cu atom", "activation_energy_eV": {"r²SCAN": 0.93, "PBEsol": 0.91, "RPBE": 0.81}}, "along [11-6]": {"carried_in_r²SCAN_by": "Cl in place of Cu, with one Cu vacancy", "activation_energy_eV": {"r²SCAN": 1.1, "PBEsol": 1.15, "RPBE": 0.95}}, "segregation_energy_eV_negative_if_bound": {"r²SCAN": -1.02, "PBEsol": -0.92, "RPBE": -0.87}, "easiest_top_over_the_lowest_state_in_the_perfect_crystal_eV": {"r²SCAN": -0.09, "PBEsol": -0.01, "RPBE": -0.06}, "easiest_direction_less_the_perfect_crystal_eV": {"r²SCAN": -0.52, "PBEsol": -0.69, "RPBE": -0.43}, "agreement": "The methods agree on the sign. In r²SCAN, PBEsol and RPBE the activation energy is lower along the boundary. They span 0.26 eV, or 38% of the largest.", "with_the_segregation_energy_counted": {"about": "That difference plus the segregation energy is the change in the activation energy of the flux of Cl, while it's dilute and in equilibrium with the perfect crystal. A strongly bound one soon fills its sites, and then gains less.", "easiest_direction_less_the_perfect_crystal_eV": {"r²SCAN": -1.54, "PBEsol": -1.61, "RPBE": -1.31}, "agreement": "The methods agree on the sign. In r²SCAN, PBEsol and RPBE that flux has a lower activation energy along the boundary. They span 0.30 eV, or 19% of the largest."}, "log10_rates": {"about": "The common logarithm of (kT/h) exp(−E/kT), per second, with that activation energy as E. The prefactor is assumed, and entropies and correlation are left out, so it may be off by a few powers of ten.", "at_100_C": {"easiest direction": {"r²SCAN": 0.3, "PBEsol": 0.6, "RPBE": 2.0, "spread": 1.7}, "perfect crystal": {"r²SCAN": -6.6, "PBEsol": -8.7, "RPBE": -3.9, "spread": 4.8}}, "at_400_C": {"easiest direction": {"r²SCAN": 6.2, "PBEsol": 6.3, "RPBE": 7.1, "spread": 0.9}, "perfect crystal": {"r²SCAN": 2.4, "PBEsol": 1.2, "RPBE": 3.9, "spread": 2.7}}}}, "structures": {"of": "Cl as an interstitial, or on a site beside an interstitial Cu atom, at the boundary, relaxed in r²SCAN", "cell_A": [[10.1135, 0.0, 0.0], [5.0567, 11.0209, 0.0], [0.0, 0.0, 23.4153]], "boundary_at_z_A": 11.71, "symbols": "Cu Cu Cu Cu Cu Cu Cu Cu Cu Cu Cu Cu Cu Cu Cu Cu Cu Cu Cu Cu Cu Cu Cu Cu Cu Cu Cu Cu Cu Cu Cu Cu Cu Cu Cu Cu Cu Cu Cu Cu Cu Cu Cu Cu Cu Cu Cu Cu Cu Cu Cu Cu Cu Cu Cu Cu Cu Cu Cu Cu Cu Cu Cu Cu Cu Cu Cu Cu Cu Cu Cu Cu Cu Cu Cu Cu Cu Cu Cu Cu Cu Cu Cu Cu Cu Cu Cu Cu Cu Cu Cu Cu Cu Cu Cu Cu Cu Cu Cu Cu Cu Cu Cu Cu Cu Cu Cu Cu Cu Cu Cu Cu Cu Cu Cu Cu Cu Cu Cu Cu Cu Cu Cu Cu Cu Cu Cu Cu Cu Cu Cu Cu Cu Cu Cu Cu Cu Cu Cu Cu Cu Cu Cu Cu Cu Cu Cu Cu Cu Cu Cu Cu Cu Cu Cu Cu Cu Cu Cu Cu Cu Cu Cu Cu Cu Cu Cu Cu Cu Cu Cu Cu Cu Cu Cu Cu Cu Cu Cu Cu Cu Cu Cu Cu Cu Cu Cu Cu Cu Cu Cu Cu Cu Cu Cu Cu Cu Cu Cu Cu Cu Cu Cu Cu Cu Cu Cu Cu Cu Cu Cu Cu Cu Cu Cu Cu Cu Cu Cu Cu Cu Cu Cu Cu Cl", "lowest_form_A": [[1.26, 10.59, 0.04], [1.26, 7.37, 0.92], [0.0, 1.46, 1.1], [1.26, 3.48, 1.74], [0.0, 9.27, 1.76], [0.0, 3.76, 21.65], [1.26, 8.99, 21.68], [0.0, 6.97, 22.31], [1.26, 1.86, 22.49], [1.26, 5.08, 23.37], [3.79, 10.59, 0.04], [3.79, 7.37, 0.92], [2.53, 1.46, 1.1], [3.79, 3.48, 1.74], [2.53, 9.27, 1.76], [2.53, 3.76, 21.65], [3.79, 8.99, 21.68], [2.53, 6.97, 22.31], [3.79, 1.86, 22.49], [3.79, 5.08, 23.37], [6.32, 10.59, 0.04], [6.32, 7.37, 0.92], [5.06, 1.46, 1.1], [6.32, 3.48, 1.74], [5.06, 9.27, 1.76], [5.06, 3.76, 21.65], [6.32, 8.99, 21.68], [5.06, 6.97, 22.31], [6.32, 1.86, 22.49], [6.32, 5.08, 23.37], [8.85, 10.59, 0.04], [8.85, 7.37, 0.92], [7.58, 1.46, 1.1], [8.85, 3.48, 1.74], [7.58, 9.27, 1.76], [7.58, 3.76, 21.65], [8.85, 8.99, 21.68], [7.58, 6.97, 22.31], [8.85, 1.86, 22.49], [8.85, 5.08, 23.37], [-0.0, 5.63, 2.3], [1.26, 0.12, 2.68], [1.27, 7.69, 3.32], [0.0, 2.14, 3.46], [1.27, 4.23, 4.08], [0.0, 9.68, 4.26], [0.0, 6.24, 4.88], [1.27, 0.66, 5.07], [0.0, 2.74, 5.8], [1.27, 8.24, 5.82], [1.27, 4.78, 6.48], [0.01, 10.25, 6.74], [-0.0, 6.8, 7.36], [1.27, 1.22, 7.41], [-0.02, 3.32, 8.15], [1.28, 8.82, 8.3], [1.25, 5.3, 8.85], [-0.01, 10.88, 9.35], [-0.0, 7.29, 9.77], [1.16, 1.86, 9.66], [0.06, 3.83, 10.62], [1.26, 9.23, 10.71], [1.2, 4.01, 12.82], [1.11, 0.24, 11.63], [2.19, 2.28, 11.62], [-0.03, 9.51, 12.81], [1.23, 7.51, 13.66], [0.06, 1.82, 13.34], [-0.09, 5.41, 14.32], [1.25, 10.91, 14.39], [1.25, 3.35, 15.16], [-0.03, 8.89, 15.22], [1.25, 6.82, 15.98], [0.0, 1.33, 15.96], [-0.02, 4.77, 16.74], [1.25, 10.35, 16.86], [-0.01, 8.3, 17.62], [1.25, 2.74, 17.61], [1.26, 6.22, 18.35], [-0.01, 0.75, 18.5], [-0.01, 4.18, 19.17], [1.26, 9.78, 19.32], [-0.0, 7.68, 19.96], [1.26, 2.18, 20.09], [1.26, 5.64, 20.73], [-0.0, 0.12, 21.11], [2.53, 5.63, 2.3], [3.79, 0.12, 2.7], [3.8, 7.69, 3.32], [2.53, 2.14, 3.46], [3.8, 4.23, 4.09], [2.53, 9.68, 4.26], [2.53, 6.24, 4.88], [3.8, 0.68, 5.12], [2.54, 2.74, 5.81], [3.8, 8.23, 5.82], [3.8, 4.78, 6.51], [2.54, 10.25, 6.74], [2.53, 6.79, 7.36], [3.79, 1.24, 7.54], [2.53, 3.33, 8.19], [3.8, 8.78, 8.32], [3.84, 5.35, 8.9], [2.52, 10.86, 9.33], [2.57, 7.21, 9.83], [3.81, 1.98, 9.89], [2.58, 4.28, 10.58], [3.79, 9.11, 10.76], [4.04, 6.03, 11.72], [3.73, 0.4, 11.79], [3.75, 3.8, 12.74], [2.49, 9.51, 12.81], [3.76, 7.52, 13.58], [2.56, 1.81, 13.78], [2.56, 5.41, 14.33], [3.79, 10.94, 14.36], [3.82, 3.36, 15.16], [2.52, 8.91, 15.23], [3.79, 6.83, 15.94], [2.52, 1.29, 16.1], [2.53, 4.77, 16.75], [3.78, 10.36, 16.85], [2.52, 8.31, 17.61], [3.79, 2.75, 17.61], [3.79, 6.23, 18.33], [2.52, 0.74, 18.54], [2.52, 4.18, 19.18], [3.79, 9.78, 19.32], [2.53, 7.68, 19.96], [3.79, 2.19, 20.09], [3.79, 5.64, 20.72], [2.53, 0.12, 21.12], [5.06, 5.62, 2.3], [6.32, 0.13, 2.71], [6.32, 7.68, 3.32], [5.06, 2.14, 3.47], [6.32, 4.23, 4.11], [5.06, 9.67, 4.26], [5.06, 6.23, 4.89], [6.33, 0.68, 5.12], [5.07, 2.73, 5.84], [6.34, 8.23, 5.82], [6.33, 4.78, 6.55], [5.06, 10.22, 6.74], [5.09, 6.8, 7.37], [6.33, 1.23, 7.57], [5.08, 3.32, 8.2], [6.34, 8.79, 8.32], [6.36, 5.32, 8.98], [5.03, 10.77, 9.3], [5.08, 7.21, 9.86], [6.32, 1.98, 9.97], [5.06, 4.03, 10.62], [6.32, 9.02, 10.78], [6.46, 5.97, 11.62], [6.26, 0.42, 11.78], [6.29, 3.74, 12.67], [5.0, 9.49, 12.81], [6.26, 7.51, 13.46], [5.03, 1.8, 13.46], [5.05, 5.41, 14.13], [6.3, 10.9, 14.38], [6.32, 3.33, 15.07], [5.05, 8.91, 15.22], [6.31, 6.81, 15.87], [5.04, 1.32, 15.98], [5.07, 4.79, 16.69], [6.3, 10.34, 16.87], [5.05, 8.3, 17.6], [6.32, 2.75, 17.56], [6.32, 6.22, 18.3], [5.05, 0.75, 18.5], [5.06, 4.19, 19.15], [6.31, 9.77, 19.32], [5.06, 7.68, 19.95], [6.32, 2.19, 20.08], [6.32, 5.64, 20.71], [5.06, 0.12, 21.12], [7.59, 5.62, 2.3], [8.85, 0.12, 2.7], [8.85, 7.69, 3.32], [7.59, 2.15, 3.47], [8.85, 4.23, 4.1], [7.59, 9.68, 4.25], [7.59, 6.24, 4.9], [8.86, 0.67, 5.12], [7.59, 2.73, 5.84], [8.85, 8.24, 5.82], [8.84, 4.79, 6.54], [7.59, 10.23, 6.74], [7.6, 6.79, 7.4], [8.87, 1.22, 7.55], [7.59, 3.31, 8.22], [8.86, 8.83, 8.31], [8.89, 5.3, 9.01], [7.57, 10.83, 9.34], [7.63, 7.23, 9.86], [8.81, 1.92, 9.93], [7.62, 3.97, 10.63], [8.84, 9.15, 10.76], [8.88, 5.93, 11.6], [8.76, 0.37, 11.75], [8.83, 3.77, 12.7], [7.56, 9.51, 12.8], [8.78, 7.51, 13.51], [7.57, 1.8, 13.43], [7.55, 5.41, 14.1], [8.84, 10.87, 14.42], [8.84, 3.29, 15.08], [7.55, 8.89, 15.21], [8.82, 6.84, 15.92], [7.57, 1.32, 15.97], [7.58, 4.77, 16.65], [8.84, 10.33, 16.87], [7.57, 8.3, 17.6], [8.84, 2.74, 17.57], [8.84, 6.22, 18.32], [7.58, 0.75, 18.5], [7.58, 4.18, 19.14], [8.84, 9.77, 19.32], [7.58, 7.68, 19.95], [8.84, 2.18, 20.08], [8.85, 5.64, 20.71], [7.58, 0.12, 21.12], [1.19, 6.42, 11.67]], "top_of_the_easiest_route_A": [[1.26, 10.59, 0.04], [1.26, 7.37, 0.92], [0.0, 1.46, 1.1], [1.26, 3.48, 1.74], [0.0, 9.27, 1.76], [0.0, 3.76, 21.65], [1.26, 8.99, 21.68], [0.0, 6.97, 22.31], [1.26, 1.86, 22.49], [1.26, 5.08, 23.37], [3.79, 10.59, 0.04], [3.79, 7.37, 0.92], [2.53, 1.46, 1.1], [3.79, 3.48, 1.74], [2.53, 9.27, 1.76], [2.53, 3.76, 21.65], [3.79, 8.99, 21.68], [2.53, 6.97, 22.31], [3.79, 1.86, 22.49], [3.79, 5.08, 23.37], [6.32, 10.59, 0.04], [6.32, 7.37, 0.92], [5.06, 1.46, 1.1], [6.32, 3.48, 1.74], [5.06, 9.27, 1.76], [5.06, 3.76, 21.65], [6.32, 8.99, 21.68], [5.06, 6.97, 22.31], [6.32, 1.86, 22.49], [6.32, 5.08, 23.37], [8.85, 10.59, 0.04], [8.85, 7.37, 0.92], [7.58, 1.46, 1.1], [8.85, 3.48, 1.74], [7.58, 9.27, 1.76], [7.58, 3.76, 21.65], [8.85, 8.99, 21.68], [7.58, 6.97, 22.31], [8.85, 1.86, 22.49], [8.85, 5.08, 23.37], [0.0, 5.62, 2.3], [1.26, 0.12, 2.7], [1.27, 7.68, 3.32], [0.0, 2.14, 3.47], [1.27, 4.23, 4.09], [0.01, 9.66, 4.26], [0.01, 6.23, 4.89], [1.28, 0.66, 5.1], [0.01, 2.72, 5.82], [1.29, 8.22, 5.82], [1.28, 4.78, 6.52], [0.02, 10.2, 6.73], [0.02, 6.78, 7.38], [1.28, 1.23, 7.49], [0.02, 3.32, 8.19], [1.3, 8.77, 8.32], [1.3, 5.3, 8.94], [0.08, 10.8, 9.17], [0.07, 7.15, 9.83], [1.22, 1.96, 9.79], [0.02, 4.04, 10.62], [1.17, 9.15, 10.77], [1.3, 5.99, 11.66], [1.03, 0.31, 11.7], [1.2, 3.83, 12.76], [0.01, 9.56, 12.91], [1.23, 7.52, 13.5], [-0.05, 1.8, 13.49], [-0.05, 5.44, 14.13], [1.26, 10.91, 14.44], [1.2, 3.4, 15.16], [-0.02, 8.88, 15.25], [1.24, 6.8, 15.89], [-0.02, 1.34, 16.0], [-0.04, 4.8, 16.7], [1.25, 10.35, 16.87], [-0.01, 8.28, 17.6], [1.24, 2.77, 17.61], [1.25, 6.23, 18.31], [-0.01, 0.76, 18.5], [-0.01, 4.2, 19.16], [1.26, 9.77, 19.31], [-0.01, 7.68, 19.95], [1.25, 2.19, 20.09], [1.26, 5.65, 20.72], [-0.0, 0.12, 21.11], [2.53, 5.62, 2.3], [3.79, 0.12, 2.69], [3.8, 7.69, 3.33], [2.53, 2.14, 3.46], [3.8, 4.23, 4.09], [2.54, 9.68, 4.27], [2.54, 6.23, 4.89], [3.8, 0.66, 5.08], [2.54, 2.74, 5.8], [3.8, 8.24, 5.83], [3.81, 4.79, 6.53], [2.54, 10.24, 6.77], [2.55, 6.79, 7.39], [3.81, 1.22, 7.43], [2.56, 3.32, 8.18], [3.81, 8.79, 8.34], [3.82, 5.34, 8.97], [2.56, 10.84, 9.38], [2.54, 7.25, 9.9], [3.97, 1.91, 9.68], [2.54, 4.09, 10.6], [3.79, 9.13, 10.78], [3.82, 5.99, 11.64], [3.95, -0.14, 11.26], [3.81, 3.84, 12.78], [2.49, 9.52, 12.8], [3.76, 7.52, 13.48], [2.46, 1.87, 13.82], [2.5, 5.44, 14.15], [3.76, 10.9, 14.4], [3.8, 3.37, 15.16], [2.51, 8.88, 15.2], [3.78, 6.8, 15.88], [2.5, 1.31, 16.11], [2.51, 4.79, 16.71], [3.78, 10.34, 16.85], [2.52, 8.29, 17.58], [3.78, 2.77, 17.62], [3.78, 6.23, 18.31], [2.52, 0.75, 18.54], [2.52, 4.2, 19.16], [3.78, 9.77, 19.31], [2.52, 7.68, 19.95], [3.79, 2.19, 20.1], [3.79, 5.65, 20.72], [2.52, 0.12, 21.12], [5.06, 5.62, 2.3], [6.32, 0.12, 2.71], [6.32, 7.68, 3.32], [5.06, 2.14, 3.46], [6.33, 4.23, 4.09], [5.06, 9.67, 4.26], [5.07, 6.23, 4.89], [6.33, 0.67, 5.12], [5.07, 2.74, 5.8], [6.33, 8.22, 5.82], [6.34, 4.78, 6.52], [5.07, 10.23, 6.76], [5.07, 6.79, 7.39], [6.35, 1.25, 7.54], [5.1, 3.34, 8.16], [6.33, 8.77, 8.32], [6.32, 5.31, 8.94], [5.07, 10.82, 9.35], [5.07, 7.24, 9.9], [6.4, 1.98, 9.95], [5.07, 4.01, 10.6], [6.4, 9.09, 10.77], [6.34, 5.95, 11.66], [6.3, 0.43, 11.79], [6.31, 3.7, 12.66], [5.02, 9.51, 12.81], [6.3, 7.54, 13.46], [5.05, 1.79, 13.55], [5.06, 5.44, 14.11], [6.27, 10.9, 14.44], [6.31, 3.35, 15.08], [5.03, 8.87, 15.21], [6.31, 6.81, 15.86], [5.04, 1.34, 16.03], [5.05, 4.8, 16.69], [6.3, 10.33, 16.88], [5.04, 8.28, 17.58], [6.31, 2.76, 17.58], [6.31, 6.23, 18.3], [5.05, 0.76, 18.52], [5.05, 4.2, 19.16], [6.31, 9.76, 19.32], [5.05, 7.68, 19.95], [6.32, 2.19, 20.08], [6.32, 5.64, 20.71], [5.05, 0.12, 21.11], [7.59, 5.62, 2.3], [8.85, 0.12, 2.71], [8.86, 7.68, 3.32], [7.59, 2.14, 3.48], [8.86, 4.22, 4.1], [7.59, 9.66, 4.25], [7.6, 6.23, 4.89], [8.86, 0.67, 5.14], [7.6, 2.72, 5.84], [8.87, 8.22, 5.83], [8.87, 4.78, 6.52], [7.6, 10.2, 6.72], [7.6, 6.79, 7.37], [8.87, 1.22, 7.58], [7.62, 3.31, 8.21], [8.87, 8.76, 8.42], [8.87, 5.31, 8.94], [7.59, 10.79, 9.18], [7.55, 7.14, 9.83], [8.88, 1.99, 9.98], [7.6, 4.04, 10.61], [8.84, 8.54, 11.15], [8.87, 5.99, 11.65], [8.75, 0.41, 11.77], [8.83, 3.73, 12.66], [7.54, 9.6, 12.86], [8.81, 7.54, 13.5], [7.56, 1.79, 13.48], [7.56, 5.42, 14.06], [8.83, 10.9, 14.49], [8.82, 3.35, 15.08], [7.56, 8.89, 15.22], [8.82, 6.81, 15.88], [7.58, 1.34, 16.0], [7.56, 4.78, 16.66], [8.84, 10.33, 16.9], [7.57, 8.28, 17.59], [8.84, 2.77, 17.58], [8.83, 6.22, 18.31], [7.58, 0.76, 18.5], [7.58, 4.19, 19.14], [8.84, 9.76, 19.33], [7.58, 7.68, 19.95], [8.84, 2.19, 20.08], [8.84, 5.64, 20.72], [7.58, 0.12, 21.11], [2.8, 1.82, 11.62]]}, "run_times": ["search for forms and paths on the learned potential PET-MAD, 24 runs (107 to 225 atoms): 2 to 2,142 s each on 8 vCPUs (AMD EPYC, AMD EPYC 9755, Intel Xeon).", "search for forms and paths on the learned potential PET-MAD, 3 runs (223 to 225 atoms): 71 to 3,751 s each on 16 vCPUs (AMD EPYC, AMD EPYC 9755, Intel Xeon).", "force constants on the learned potential PET-MAD, from which DFT's optimiser starts, 20 runs (223 to 225 atoms): 66 to 348 s each on 8 vCPUs (AMD EPYC, AMD EPYC 9755, Intel Xeon).", "r²SCAN relaxations of forms, paths and saddles in the DFT code, 27 runs (223 to 225 atoms): 10 to 177 s each on one H100.", "r²SCAN single point, with a search for lower electronic states, in the DFT code, 28 runs (107 to 225 atoms): 32 to 85 s each on one H100.", "PBEsol stresses of the perfect crystal, for its lattice, in the DFT code (1 atoms): 4 s on 16 vCPUs (AMD EPYC).", "PBEsol single point, with a search for lower electronic states, in the DFT code, 12 runs (223 to 225 atoms): 36 to 56 s each on one H100.", "RPBE stresses of the perfect crystal, for its lattice, in the DFT code (1 atoms): 5 s on 16 vCPUs (AMD EPYC).", "RPBE single point, with a search for lower electronic states, in the DFT code, 12 runs (223 to 225 atoms): 35 to 43 s each on one H100.", "r²SCAN single point, with a search for lower electronic states, in the DFT code (224 atoms): 56 s on one H200.", "PBEsol single point, with a search for lower electronic states, in the DFT code (224 atoms): 616 s on 32 vCPUs (AMD EPYC).", "RPBE single point, with a search for lower electronic states, in the DFT code (224 atoms): 578 s on 32 vCPUs (AMD EPYC).", "r²SCAN relaxations of forms, paths and saddles in the DFT code, 5 runs (107 to 108 atoms): 131 to 845 s each on 8 vCPUs (AMD EPYC, Intel Xeon).", "PBEsol single point, with a search for lower electronic states, in the DFT code, 4 runs (107 to 108 atoms): 364 to 733 s each on 8 vCPUs (AMD EPYC, Intel Xeon).", "RPBE single point, with a search for lower electronic states, in the DFT code, 4 runs (107 to 108 atoms): 389 to 1,819 s each on 8 vCPUs (AMD EPYC, AMD EPYC 9755, Intel Xeon).", "r²SCAN single point, with a search for lower electronic states, in the DFT code (108 atoms): 371 s on 16 vCPUs (AMD EPYC)."]}